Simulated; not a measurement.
{"formula": "YHfRh", "space_group": "Pnma", "property": "plasma frequency and Fermi velocity", "method": {"name": "r²SCAN", "program": "The DFT code and BoltzTraP2 26.3.1", "known_error": "In our tests on 28 metals, its plasma frequencies missed the measured ones by 13% in the median and were mostly too high, most of all in the magnets Fe and FeSn, at 1.7 and 2.6 times the measured."}, "notes": ["BoltzTraP2 interpolated the bands from 882 irreducible k-points. The sums over the Fermi surface are at 300 K, without spin–orbit coupling. The plasma frequency is Drude's, unscreened. All electrons are taken to have one mean free path λ, which isn't calculated. Correlations that make electrons heavier are left out."], "values": {"plasma_frequency_eV": 2.45, "rms_fermi_velocity_1e5_m_per_s": 2.46, "resistivity_times_mean_free_path_1e-16_ohm_m2": 22.6, "lowest_plasma_frequency_eV": 2.08, "highest_plasma_frequency_eV": 2.99, "resistivity_times_mean_free_path_along_best_axis_1e-16_ohm_m2": 16.5, "resistivity_times_mean_free_path_along_worst_axis_1e-16_ohm_m2": 29.0}, "structure": {"cell": {"a": 6.98, "b": 4.585, "c": 8.268}, "sites": [["Y", "4c", 0.0154, 0.25, 0.1781], ["Hf", "4c", 0.139, 0.25, 0.5752], ["Rh", "4c", 0.271, 0.25, 0.9131]], "relaxed_in": "r²SCAN", "starting_structure": "a guess, made by putting other elements into another crystal's structure, and relaxing or resizing it with learned potentials"}, "ground_state": {"method": "r²SCAN", "program": "dft", "energy_above_hull_meV_per_atom": 0, "magnetic_order": "none"}, "notes_on_the_results": {"notes": ["The plasma frequency is 2.99 eV along b, 2.18 along c and 2.08 along a, with a root mean square of 2.45. On their own k-mesh, these sums have 0.84 states per eV and atom at the Fermi level.", "The resistivity times λ is 16.5 × 10⁻¹⁶ Ω m² along b, 26.7 along a and 29.0 along c, with a harmonic mean of 22.6."]}, "run_times": {"this_property": ["r²SCAN single point with band energies, 7 runs (12 atoms, 168 k-points): from 14 s (bands at 60 k-points) to 48 s (bands at 882 k-points) on 16 vCPUs (AMD EPYC), summing to 3.2 min.", "BoltzTraP2, band interpolation and Boltzmann transport, 4 runs (12 atoms, 8 bands): from 2 s (60 irreducible k-points) to 6 s (882 irreducible k-points) on 4 vCPUs (Intel Xeon), summing to 13 s.", "Together these used 53 vCPU-minutes."]}}